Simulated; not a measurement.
{"subject": "Segregation of Al to the Σ13 (510)[001] symmetric tilt boundary of Cu (fcc)", "series": ["Guests at the Σ13 (510)[001] symmetric tilt boundary of Cu (fcc), in which the guest changes", "Al at the grain boundaries of Cu (fcc), in which the boundary changes", "Al at the Σ13 (510)[001] symmetric tilt boundary of fcc metals, in which the host changes"], "method": "Plane-wave PAW r²SCAN, at a cutoff of 450 eV, with no spin–orbit coupling, zero-point energy or entropy. The periodic cell has 204 sites and one guest for every 0.98 nm² of the boundary, 9.1 Å from its images. Its size is fixed, and its second boundary, whose atoms are held, is 12.1 Å away. The learned potential PET-MAD proposed forms at the boundary from 27 starts. r²SCAN relaxed 8 of those forms, mostly the likeliest to be lowest. The perfect crystal, in a cell of 108 sites, was searched likewise. The starts had the guest both on sites and in holes, and an atom that it replaces goes to the perfect crystal. A guest beside a vacancy wasn't tried, and a large one may lie lower there. Relaxations ran to 0.015 eV/Å, looser than the program's default, on 4 k-points with a Gaussian smearing of 0.25 eV. Each energy is a single point on 25 k-points, at a smearing of 0.15 eV, with a search for lower electronic states, extrapolated to no smearing. In those the program solves a few k-points and interpolates to the rest, which isn't its default, and the search's trials take a coarser mesh. The other cells' meshes are about as dense. The other methods are such single points on r²SCAN's lowest structures, scaled to their own volume of Cu: PBEsol (360 eV, lengths × 0.9964) and RPBE (360 eV, lengths × 1.0269). Neighbours are an element's atoms up to 1.25 times as far as its nearest. A segregation energy is a form's energy less that of the guest's lowest form in the perfect crystal, so a negative one means that the boundary binds it. Whether the guest would dissolve or precipitate isn't tested.", "known_errors": "In our tests on 14 cases in metals, twice the area moved the lowest segregation energy by 0.04 eV on average (6% of the mean size, and at most 0.20 eV), and the change in the work of separation by 0.05 eV on average (5% of the mean size, and at most 0.39 eV). Harder searches on other potentials found a form over 0.05 eV lower, in the bulk or at the boundary, in none of 40 random cases, and on the faces in 1 of 40.", "lab_check": "This sort missed its lab check, of segregation energies in metals. Differences between guests' enthalpies in one metal were off by 0.43 eV, or 139% of their measured size. The median of three of our higher-energy boundaries stood for a polycrystal. Ours is the lowest site's energy at 0 K, while a measurement is made hot, and averages over many sites.", "clean_boundary": {"method": "r²SCAN", "crystal": "fcc", "sigma": 13, "disorientation_deg": 22.62, "energy_J_m2": 0.942, "excess_volume_A": 0.22, "work_of_separation_J_m2": 2.78, "roomiest_hole_radius_A": 2.04, "roomiest_hole_radius_in_the_bulk_A": 1.79, "repeat_in_coincidence_cells": 1, "found_by": "A search of 1,031 trials on interatomic potentials, ranked by the learned PET-MAD, varied the grains' slide, the boundary's number of atoms and its repeat, at the crystal's composition. r²SCAN relaxed the lowest candidates, and this is the lowest of those that ended soundly, or the simplest that ties with it. Another form lies within 3% of its energy."}, "in_the_perfect_crystal": [{"form": "in place of Cu", "r²SCAN": {"site_without_the_guest": {"neighbours": "12 Cu at a mean 2.53 Å", "Voronoi_volume_A3": 11.4}, "guest_to_neighbours_A": {"Cu": [2.54, 2.54, 2.54, 2.54, 2.54, 2.54, 2.54, 2.54, 2.54, 2.54, 2.55, 2.55]}, "guest_Voronoi_volume_A3": 11.7, "largest_move_of_the_host_A": 0.02, "guest_Bader_charge_e": 1.75}}], "at_the_boundary": [{"form": "in place of Cu, on the plane (the roomiest site)", "such_places_per_nm2": 3.07, "r²SCAN": {"site_without_the_guest": {"neighbours": "14 Cu at a mean 2.79 Å", "Voronoi_volume_A3": 14.6}, "guest_to_neighbours_A": {"Cu": [2.59, 2.59, 2.66, 2.66, 2.67, 2.67, 2.84, 2.84, 2.92, 2.93, 2.93, 2.93, 3.0, 3.0]}, "guest_Voronoi_volume_A3": 14.8, "largest_move_of_the_host_A": 0.04, "guest_Bader_charge_e": 1.3, "segregation_energy_eV": -0.18}}, {"form": "in place of Cu, on the plane", "such_places_per_nm2": 3.07, "r²SCAN": {"site_without_the_guest": {"neighbours": "12 Cu at a mean 2.61 Å", "Voronoi_volume_A3": 12.6}, "guest_to_neighbours_A": {"Cu": [2.6, 2.6, 2.6, 2.6, 2.61, 2.62, 2.64, 2.64, 2.64, 2.64, 2.69, 2.7]}, "guest_Voronoi_volume_A3": 12.9, "largest_move_of_the_host_A": 0.06, "guest_Bader_charge_e": 1.42, "segregation_energy_eV": -0.13}}, {"form": "in place of Cu, 1.9 Å from the plane", "such_places_per_nm2": 6.14, "r²SCAN": {"site_without_the_guest": {"neighbours": "12 Cu at a mean 2.57 Å", "Voronoi_volume_A3": 11.9}, "guest_to_neighbours_A": {"Cu": [2.44, 2.44, 2.49, 2.53, 2.53, 2.57, 2.62, 2.62, 2.67, 2.68, 2.7, 2.84]}, "guest_Voronoi_volume_A3": 12.2, "largest_move_of_the_host_A": 0.06, "guest_Bader_charge_e": 1.63, "segregation_energy_eV": -0.03}}, {"form": "in place of Cu, 2.2 Å from the plane", "such_places_per_nm2": 6.14, "r²SCAN": {"site_without_the_guest": {"neighbours": "12 Cu at a mean 2.59 Å", "Voronoi_volume_A3": 12.0}, "guest_to_neighbours_A": {"Cu": [2.38, 2.44, 2.44, 2.56, 2.57, 2.57, 2.59, 2.64, 2.64, 2.68, 2.88, 2.89]}, "guest_Voronoi_volume_A3": 12.3, "largest_move_of_the_host_A": 0.05, "guest_Bader_charge_e": 1.65, "segregation_energy_eV": -0.01}}, {"form": "in place of Cu, 2.8 Å from the plane", "such_places_per_nm2": 6.14, "r²SCAN": {"site_without_the_guest": {"neighbours": "12 Cu at a mean 2.55 Å", "Voronoi_volume_A3": 11.6}, "guest_to_neighbours_A": {"Cu": [2.45, 2.45, 2.48, 2.5, 2.53, 2.53, 2.54, 2.55, 2.62, 2.65, 2.65, 2.9]}, "guest_Voronoi_volume_A3": 11.9, "largest_move_of_the_host_A": 0.07, "guest_Bader_charge_e": 1.74, "segregation_energy_eV": 0.0}}, {"form": "in place of Cu, on the plane", "such_places_per_nm2": 3.07, "r²SCAN": {"site_without_the_guest": {"neighbours": "12 Cu at a mean 2.52 Å", "Voronoi_volume_A3": 11.4}, "guest_to_neighbours_A": {"Cu": [2.48, 2.48, 2.54, 2.54, 2.54, 2.54, 2.54, 2.54, 2.58, 2.58, 2.59, 2.59]}, "guest_Voronoi_volume_A3": 11.7, "largest_move_of_the_host_A": 0.03, "guest_Bader_charge_e": 1.78, "segregation_energy_eV": 0.01}}, {"form": "in place of Cu, on the plane (the tightest site)", "such_places_per_nm2": 3.07, "r²SCAN": {"site_without_the_guest": {"neighbours": "10 Cu at a mean 2.41 Å", "Voronoi_volume_A3": 10.6}, "guest_to_neighbours_A": {"Cu": [2.39, 2.39, 2.39, 2.39, 2.41, 2.41, 2.44, 2.44, 2.51, 2.51]}, "guest_Voronoi_volume_A3": 10.9, "largest_move_of_the_host_A": 0.04, "guest_Bader_charge_e": 1.86, "segregation_energy_eV": 0.22}}], "lowest_form": {"segregation_energy_eV": {"r²SCAN": -0.18, "PBEsol": -0.25, "RPBE": -0.08}, "agreement": "The methods agree on the sign. In r²SCAN, PBEsol and RPBE the boundary binds the guest. They span 0.17 eV, or 68% of the largest."}, "cohesion": {"method": "The cell is parted at the weakest cut that was found for the clean boundary (others may be as weak) by 13 Å of vacuum, with a dipole correction, and relaxed. The change in the work of separation is the guest's energy on the faces less that in its lowest form at the boundary (Rice and Wang's measure), so a positive one strengthens it and a negative one embrittles it. This is ideal brittle parting, with no plasticity, and it matters only as far as the guest gathers there. r²SCAN relaxed 6 of the potential's forms on the faces.", "lab_check": "This sort passed its lab check, of the sign of a guest's effect on cohesion in metals. Most of those measurements are loose, and the size of the change is unchecked.", "with_the_guest_in_its_lowest_form_on_or_just_under_either_face": {"form": "in place of Cu, 1.1 Å beneath the outermost plane of a face, though open to the vacuum", "r²SCAN": {"site_without_the_guest": {"neighbours": "9 Cu at a mean 2.52 Å"}, "guest_to_neighbours_A": {"Cu": [2.52, 2.53, 2.53, 2.54, 2.54, 2.57, 2.6, 2.6, 2.65]}, "largest_move_of_the_host_A": 0.08, "guest_Bader_charge_e": 1.4, "change_in_work_function_eV": -0.01, "segregation_energy_eV": -0.09}, "change_in_work_of_separation_eV_per_guest": {"r²SCAN": 0.1, "PBEsol": 0.14, "RPBE": 0.12}, "at_this_coverage": {"r²SCAN": {"J_m2": 0.02, "percent_of_the_clean_work": 0.6}}, "agreement": "The methods agree on the sign. In r²SCAN, PBEsol and RPBE it raises the work of separation of the boundary. They span 0.04 eV, or 29% of the largest."}, "with_the_guest_left_where_that_cut_finds_it": {"form": "in place of Cu, 0.8 Å beneath the outermost plane of a face, though open to the vacuum", "r²SCAN": {"site_without_the_guest": {"neighbours": "8 Cu at a mean 2.50 Å"}, "guest_to_neighbours_A": {"Cu": [2.53, 2.53, 2.53, 2.53, 2.57, 2.57, 2.57, 2.57]}, "largest_move_of_the_host_A": 0.05, "guest_Bader_charge_e": 1.28, "change_in_work_function_eV": -0.01, "segregation_energy_eV": -0.07}, "change_in_work_of_separation_eV_per_guest": {"r²SCAN": 0.12, "PBEsol": 0.15, "RPBE": 0.17}, "at_this_coverage": {"r²SCAN": {"J_m2": 0.02, "percent_of_the_clean_work": 0.7}}, "agreement": "The methods agree on the sign. In r²SCAN, PBEsol and RPBE it raises the work of this parting, which isn't the easiest. They span 0.05 eV, or 29% of the largest."}}, "structure": {"about": "The lowest form at the boundary, relaxed in r²SCAN, in Å, from the guest outwards. The boundary is normal to z.", "cell": [[10.727, 0.0, 0.0], [0.0, 9.116, 0.0], [0.0, 0.0, 24.288]], "atoms": "Al 0.00 0.00 0.00; Cu 1.81 -1.86 0.00; Cu -1.81 -1.86 0.00; Cu 1.80 1.58 -1.16; Cu -1.81 1.58 -1.16; Cu -1.81 1.58 1.16; Cu 1.81 1.58 1.16; Cu 0.00 -2.11 -1.90; Cu 0.00 -2.11 1.90; Cu 1.79 -0.52 -2.24; Cu -1.80 -0.52 -2.24; Cu 1.80 -0.52 2.25; Cu -1.80 -0.52 2.25; Cu -0.01 1.21 -2.74; Cu 0.00 1.21 2.75; Cu 3.59 -0.01 -0.03; Cu -3.60 0.00 0.00; Cu 0.00 -3.68 0.01; Cu 0.00 3.38 -1.51; Cu 0.00 3.38 1.52; Cu 1.79 3.69 0.01; Cu -1.80 3.69 0.01; Cu -0.01 -0.83 -4.12; Cu -0.01 -0.83 4.12; Cu 3.58 -2.12 -1.91; Cu 3.58 -2.12 1.91; Cu -3.58 -2.11 1.91; Cu -3.59 -2.12 -1.91; Cu 1.79 -3.84 -1.77; Cu 1.79 -3.84 1.78; Cu -1.80 -3.84 -1.77; Cu -1.80 -3.84 1.78; Cu 3.58 1.21 -2.75; Cu -3.59 1.21 -2.75; Cu 3.58 1.21 2.77; Cu -3.59 1.21 2.76; Cu 1.78 3.08 -3.16; Cu -1.79 3.07 -3.16; Cu 1.79 3.08 3.16; Cu -1.79 3.07 3.16; Cu 1.78 0.91 -4.45; Cu -1.80 0.91 -4.45; Cu 1.78 0.91 4.46; Cu -1.79 0.91 4.45; Cu 1.78 -2.50 -3.81; Cu -1.79 -2.50 -3.81; Cu 1.78 -2.50 3.82; Cu -1.79 -2.50 3.81; Cu 3.58 -3.68 0.01; Cu -3.59 -3.68 0.01; Cu 3.58 3.37 -1.52; Cu -3.58 3.37 -1.52; Cu -3.58 3.37 1.53; Cu 3.58 3.38 1.53; Cu -0.01 -4.23 -3.49; Cu -0.01 -4.23 3.49; Cu 3.57 -0.83 -4.11; Cu 3.57 -0.83 4.12; Cu -3.58 -0.83 -4.11; Cu -3.58 -0.83 4.12; Cu -0.01 2.70 -4.83; Cu -0.01 2.70 4.83; Cu 5.36 -1.85 0.00; Cu 5.36 1.57 1.16; Cu 5.36 1.57 -1.16; Cu 5.36 -0.52 -2.24; Cu 5.36 -0.52 2.25; Cu -0.01 0.60 -6.22; Cu -0.01 0.60 6.22; Cu -0.01 -2.87 -5.59; Cu 1.78 -1.13 -5.92; Cu -0.01 -2.87 5.60; Cu -1.80 -1.13 -5.92; Cu 1.78 -1.13 5.93; Cu -1.80 -1.13 5.93; Cu 5.36 3.68 0.01; Cu 3.57 -4.23 -3.49; Cu 3.57 -4.23 3.50; Cu -3.58 -4.23 -3.49; Cu -3.58 -4.23 3.50; Cu 3.57 2.70 -4.83; Cu 3.57 2.70 4.84; Cu -3.58 2.70 -4.83; Cu -3.58 2.70 4.84; Cu 5.36 -3.84 -1.77; Cu 5.36 -3.84 1.78; Cu 5.36 3.07 -3.16; Cu 5.36 3.07 3.17; Cu 5.36 0.90 -4.46; Cu 5.36 -2.50 -3.81; Cu 5.36 0.91 4.47; Cu 5.36 -2.50 3.82; Cu 1.78 4.49 -5.21; Cu -1.80 4.49 -5.21; Cu 1.78 4.49 5.22; Cu -1.79 4.49 5.22; Cu 1.78 2.33 -6.55; Cu -1.80 2.33 -6.55; Cu 1.78 2.34 6.56; Cu -1.80 2.34 6.56; Cu 3.57 0.60 -6.22; Cu 3.57 0.60 6.23; Cu -3.58 0.59 -6.22; Cu -3.58 0.60 6.23; Cu 3.57 -2.87 -5.59; Cu 3.57 -2.87 5.60; Cu -3.58 -2.87 -5.59; Cu -3.58 -2.87 5.60; Cu -0.01 -1.44 -7.69; Cu -0.01 -1.44 7.70; Cu -0.01 4.09 -6.93; Cu -0.01 4.09 6.94; Cu 5.35 -1.13 -5.92; Cu 5.36 -1.13 5.93; Cu 1.78 -3.24 -7.32; Cu -1.80 -3.24 -7.32; Cu 1.78 -3.24 7.32; Cu -1.80 -3.24 7.32; Cu 1.78 0.29 -8.03; Cu 1.78 0.29 8.04; Cu -1.80 0.29 -8.03; Cu -1.80 0.29 8.04; Cu -0.01 1.96 -8.33; Cu -0.01 1.96 8.34; Cu 3.56 -1.44 -7.70; Cu 3.56 -1.44 7.70; Cu -3.59 -1.44 -7.70; Cu -3.59 -1.44 7.70; Cu 5.36 4.49 -5.22; Cu 5.36 4.49 5.22; Cu 5.35 2.33 -6.55; Cu 5.36 2.34 6.56; Cu 3.57 4.09 -6.93; Cu 3.57 4.09 6.94; Cu -3.58 4.09 -6.93; Cu -3.58 4.09 6.94; Cu 3.56 1.96 -8.33; Cu 3.56 1.96 8.34; Cu -3.59 1.96 -8.33; Cu -3.59 1.96 8.34; Cu 1.78 3.69 -8.65; Cu -1.80 3.69 -8.65; Cu 1.78 3.69 8.66; Cu -1.80 3.69 8.66; Cu 5.35 -3.24 -7.32; Cu 5.35 -3.24 7.32; Cu 5.35 0.29 -8.03; Cu 5.35 0.29 8.04; Cu -0.01 -3.61 -8.99; Cu -0.01 -3.61 8.99; Cu 1.78 -1.74 -9.40; Cu 1.77 -1.74 9.40; Cu -1.80 -1.74 -9.40; Cu -1.80 -1.74 9.40; Cu -0.01 -0.01 -9.90; Cu -0.01 -0.01 9.90; Cu 3.56 -3.61 -8.99; Cu 3.56 -3.61 8.99; Cu -3.59 -3.61 -8.99; Cu -3.59 -3.61 8.99; Cu 1.77 1.57 -10.24; Cu 1.77 1.57 10.25; Cu -1.80 1.57 -10.24; Cu 3.56 -0.01 -9.90; Cu -1.80 1.57 10.25; Cu 3.56 -0.01 9.90; Cu -3.59 -0.01 -9.90; Cu -3.59 -0.01 9.90; Cu 5.35 3.69 -8.66; Cu 5.35 3.69 8.66; Cu -0.01 3.30 -10.37; Cu -0.01 3.30 10.38; Cu 5.35 -1.74 -9.40; Cu 5.35 -1.74 9.40; Cu -0.01 -2.11 -10.99; Cu -0.01 -2.11 10.99; Cu 3.56 3.30 -10.37; Cu 3.56 3.30 10.38; Cu 1.77 -3.91 -10.62; Cu -3.59 3.30 -10.37; Cu 1.77 -3.91 10.63; Cu -1.80 -3.91 -10.62; Cu -3.59 3.30 10.38; Cu -1.80 -3.91 10.63; Cu 5.35 1.57 -10.24; Cu 5.35 1.57 10.25; Cu 3.56 -2.11 -10.99; Cu 3.56 -2.11 10.99; Cu -3.59 -2.11 -10.99; Cu -3.59 -2.11 10.99; Cu -0.01 1.30 -12.14; Cu 1.77 -0.53 -12.14; Cu -1.80 -0.53 -12.14; Cu 5.35 -3.91 -10.62; Cu 5.35 -3.91 10.63; Cu 1.77 3.14 -12.14; Cu -1.80 3.14 -12.14; Cu 3.56 1.30 -12.14; Cu -3.59 1.30 -12.14; Cu -0.01 -4.22 -12.14; Cu 5.35 -0.53 -12.14; Cu 3.56 -4.22 -12.14; Cu -3.59 -4.22 -12.14; Cu 5.35 3.14 -12.14"}, "run_times": ["relaxations with the learned potential PET-MAD, which propose the guest's sites, 3 runs (108 to 204 atoms): 96 to 239 s each on 16 vCPUs (AMD EPYC, Intel Xeon).", "r²SCAN relaxation, 4 runs (108 to 109 atoms): 95 to 259 s each on 8 vCPUs (AMD EPYC).", "r²SCAN single point, with a search for lower electronic states, in the DFT code (108 atoms): 354 s on 16 vCPUs (AMD EPYC).", "r²SCAN single point, with a search for lower electronic states, in the DFT code, 10 runs (108 to 204 atoms): 31 to 78 s each on one H200.", "PBEsol stresses of the perfect crystal, for its lattice, in the DFT code (1 atoms): 4 s on 16 vCPUs (AMD EPYC).", "PBEsol single point, with a search for lower electronic states, in the DFT code, 2 runs (108 atoms): 319 to 424 s each on 8 vCPUs (AMD EPYC).", "RPBE stresses of the perfect crystal, for its lattice, in the DFT code (1 atoms): 5 s on 16 vCPUs (AMD EPYC).", "RPBE single point, with a search for lower electronic states, in the DFT code, 2 runs (108 atoms): 466 to 614 s each on 8 vCPUs (AMD EPYC).", "r²SCAN relaxation, 13 runs (204 to 205 atoms): 167 to 452 s each on 16 vCPUs (AMD EPYC, Intel Xeon).", "r²SCAN relaxation, 5 runs (204 to 205 atoms): 10 to 15 s each on one H200.", "r²SCAN single point, with a search for lower electronic states, in the DFT code, 2 runs (204 atoms): 627 to 699 s each on 32 vCPUs (AMD EPYC, Intel Xeon).", "PBEsol single point, with a search for lower electronic states, in the DFT code, 4 runs (204 atoms): 27 to 42 s each on one H200.", "PBEsol single point, with a search for lower electronic states, in the DFT code (204 atoms): 1,333 s on 16 vCPUs (Intel Xeon).", "RPBE single point, with a search for lower electronic states, in the DFT code, 4 runs (204 atoms): 34 to 39 s each on one H200.", "RPBE single point, with a search for lower electronic states, in the DFT code (204 atoms): 913 s on 16 vCPUs (AMD EPYC)."]}